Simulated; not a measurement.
{"what": "One Ar atom of 25 eV hits Si(111), with one H on each top Si atom, after 5.2 exchanges per nm² of H for Br, along the normal, as an ion from a plasma would", "aimed_at": "a point 0.1 Å from the highest Si atom", "series": "Other records change one of the energy, the projectile, the angle, the aim and the surface.", "method": "Born–Oppenheimer dynamics on r²SCAN forces from plane-wave PAW DFT in VASP, at a cutoff of 400 eV, with the PAW files Si_GW, H_GW, Br_GW and Ar_GW, one k-point off Γ, Gaussian smearing of 0.08 eV and no dipole correction. Our script moved the atoms by velocity Verlet, with a varying time step. The slab was relaxed in r²SCAN, to forces of 0.03 eV/Å, and starts at rest, with no thermal or zero-point motion. The Ar arrives as a neutral atom with 25 eV far from the surface, and stands for an ion that has been neutralised on its way in. The atoms at the slab's back are on weak springs, with friction and a mass of at least 16 daltons, so that they take up the shock as a deep solid would. Atoms over 4.3 Å to the side of the first contact have a weaker friction, which takes up what would have spread sideways, unless the projectile has touched them or they're off their sites. Spin-polarised states are tried as atoms come loose. They're also tried every 70 steps while a bond is broken. From 213 fs on, up to 32 more trials come every four steps while a recoil of B, C, N, O, S, Se, Mo or W that has been torn from its bonds has no moment, or has come back with a high spin (when a lower one is tried), and up to 20 of them every ten steps while a bond is broken and there's no spin. A torn recoil counts as loose. If a trial's state is lower, and the atom or group that gains the moment is loose, that gets the difference back as motion, having been pulled back by too high a state. Otherwise the difference is lost. Whatever comes clear of the slab is taken out of the cell, and its energy is corrected for the rest of its way by calculating it and the slab apart. The run ends 60 fs after the last atom had 1 eV or was on its way out, or at a limit of time or steps. It goes on for up to 510 fs after the hardest collision while a halogen, or a projectile heavier than He, is driven in and most of the energy is potential, since it may then rebound. This one reached its limit at 364 fs, and was continued while something was on its way out, for up to half as long again. If a bond has changed, an atom other than H is over 2 Å from its place, or the slab has gained or lost an atom, it's then relaxed with its back held, which is a sudden quench.", "surface": "The slab was cut from the bulk crystal, with 3 bilayers and an H-capped back. The lowest bilayer and its H are held. The modified layer is the lowest of 8,543 structures that a search on learned potentials tried, of which r²SCAN+rVV10 in our DFT code relaxed and ranked the best. It needn't be the form that a plasma leaves. For this impact it was thickened by 3.1 Å of its crystal. The cell is Si₇₂Br₆H₁₂, over 115 Å², and 13.9 Å thick. Here only 27 atoms count as its back, and the rest are free. Before the impact, as judged by distance, 6 of the cell's 6 Br atoms are already bonded to the host (as 6 SiBr).", "known_errors": "This is one trajectory, and no yield or mean. The first collision changes smoothly with the aim and the energy, but what leaves and what damage stays can change wholly with a shift of a few tenths of an Å, as a real surface's vibrations would bring. The surface is undamaged, where one under a plasma is soon disordered. The electrons stay in their ground state, so an ion's neutralisation energy and any heating of the electrons are left out. Along the part of its path that lies no more than 1 Å outside the slab, Lindhard and Scharff's formula puts the projectile's loss to them at 1.1 eV (4% of its energy), which is only a rough guide for so slow an atom. The usual cells' sizes and frictions were tested with the learned potential NEP89 and a ZBL repulsion, on 780 impacts of Ar at 25 to 75 eV on 13 surfaces, against cells of about 800 to 1,500 atoms, which for the amorphous ones were wider but no deeper. The projectile's fate was the same in 97%, and the energy that it kept differed by a mean 0.4% of the impact's. Where either cell lost an atom off its top, both lost as many in about 70%. The counts of broken bonds differed by 28% of their mean. This sort of impact hasn't been checked against measurements.", "doubts": ["Some of these results are doubtful; see the notes after them."], "depths": "Depths count down from the host's top, which is the highest atom of its own elements in the slab at rest, outside any loose molecule, and are negative above that. Bonds are judged by distance.", "first_atoms_near_the_line_of_flight_in_r²SCAN": [{"atom": "H", "depth_Å": -1.49, "off_the_line_by_Å": 0.11, "bonded_to": "1 Si", "its_shortest_bond_Å": 1.49, "Bader_charge_e": -0.6}, {"atom": "Si", "depth_Å": 0.0, "off_the_line_by_Å": 0.1, "bonded_to": "3 Si and 1 H", "its_shortest_bond_Å": 1.49, "Bader_charge_e": 0.76}, {"atom": "Si", "depth_Å": 7.06, "off_the_line_by_Å": 0.1, "bonded_to": "4 Si", "its_shortest_bond_Å": 2.35}, {"atom": "Si", "depth_Å": 9.41, "off_the_line_by_Å": 0.1, "bonded_to": "4 Si", "its_shortest_bond_Å": 2.35}], "outcome_in_r²SCAN": "The Ar is reflected, and keeps 2.19 eV (8.7% of its energy). Nothing else leaves within 367 fs. No bond is left broken or new.", "the_trajectory_in_r²SCAN": {"fs": 367, "steps": 402, "the_projectile's_greatest_depth_Å": 0.04, "its_closest_approaches_Å": {"Br": 3.04, "H": 1.26, "Si": 1.92}, "falls_to_a_lower_electronic_state": ["0.15 eV at 81 fs"], "what_came_clear": [{"what": "Ar", "through": "the top", "clear_after_fs": 367, "kinetic_energy_far_away_eV": 2.19, "degrees_from_the_normal": 18, "turned_by_degrees": 162, "cost_of_the_rest_of_its_way_when_taken_out_eV": 0.02}], "greatest_kinetic_energy_of_one_of_the_slab's_atoms_eV": {"Si": {"in_the_trajectory": 7.71, "from_a_head-on_collision_of_two_free_atoms": 24.24}, "H": {"in_the_trajectory": 6.83, "from_a_head-on_collision_of_two_free_atoms": 2.4}, "Br": {"in_the_trajectory": 0.2, "from_a_head-on_collision_of_two_free_atoms": 22.22}}, "where_the_energy_is_at_the_end_eV": {"the_motion_of_all_that_left": 2.19, "the_motion_of_all_that_stayed": 6.06, "potential_energy": 9.0, "taken_up_by_friction": 7.58, "lost_in_changes_of_electronic_state": 0.15, "lost_by_the_total's_error": 0.02}, "some_steps": {"columns": ["fs", "the projectile's depth, Å", "its kinetic energy, eV", "its nearest atom, Å", "the slab's kinetic energy, eV", "the potential energy, eV"], "rows": [[1.2, -4.43, 25.03, "H 2.95", 0.0, -0.03], [7.1, -3.78, 24.91, "H 2.31", 0.0, 0.09], [13.0, -3.14, 23.93, "H 1.74", 0.04, 1.02], [19.0, -2.52, 19.55, "H 1.34", 0.51, 4.93], [22.1, -2.23, 15.26, "H 1.27", 2.5, 7.28], [26.5, -1.89, 11.6, "H 2.04", 9.13, 4.29], [35.3, -1.27, 8.55, "Si 1.94", 6.24, 10.21], [47.2, -0.67, 3.13, "Si 2.06", 10.0, 11.89], [154.3, 0.02, 0.14, "H 2.54", 4.05, 17.46], [260.7, -1.44, 1.59, "Si 2.96", 4.76, 12.48], [300.9, -2.64, 2.18, "Br 3.44", 4.49, 11.44], [357.0, -4.39, 2.21, "Br 4.16", 5.71, 9.45]]}}, "the_hardest_collision": {"about": "The step with the greatest force on the projectile, before anything had left. Its potential energy counts from the slab at rest and the projectile far away, and is a single point in each method on r²SCAN's structures. ", "fs": 22.1, "depth_Å": -2.23, "nearest_atom": "H", "distance_Å": 1.27, "r²SCAN_force_eV_per_Å": 17.2, "the_projectile's_kinetic_energy_eV": 15.26, "potential_energy_eV": {"r²SCAN": 7.28, "r²SCAN+rVV10": 7.14, "PBEsol": 6.88, "RPBE": 7.55, "HSE06": 7.36}, "the_methods'_spread": "0.67 eV, which is 3% of the impact's energy"}, "starting_structure": {"about": "36 atoms at and beneath the first contact, relaxed in r²SCAN. All places are in Cartesian Å, with x and y from the aim, and z from the host's top. The line of flight crosses x = y = 0 at z = 0.00.", "cell": [[-5.766, 9.986, 0.0], [-5.766, -9.986, 0.0], [0.0, 0.0, 27.9]], "r²SCAN_gap_on_these_k-points_eV": 1.68, "atoms": ["Br 3.62 0.04 2.21", "Br 1.70 -3.29 2.21", "Br -1.89 3.22 2.20", "Br -3.81 -0.10 2.20", "H -0.10 -0.03 1.49", "H 1.82 3.30 1.49", "H -2.02 -3.36 1.49", "Si -0.09 -0.03 0.00", "Si 1.83 3.29 0.00", "Si -2.02 -3.36 0.00", "Si 3.73 -0.02 -0.02", "Si 1.80 -3.35 -0.02", "Si 5.65 3.31 -0.02", "Si -2.00 3.29 -0.04", "Si -3.92 -0.04 -0.04", "Si 3.75 -2.25 -0.76", "Si 5.67 1.08 -0.76", "Si 1.83 -5.58 -0.76", "Si 1.81 1.09 -0.79", "Si -0.11 -2.24 -0.79", "Si 3.73 4.42 -0.79", "Si -2.00 1.07 -0.80", "Si -0.08 4.40 -0.80", "Si -3.93 -2.26 -0.80", "Si 3.75 -2.25 -3.12", "Si 1.82 1.08 -3.14", "Si -0.10 -2.25 -3.14", "Si -2.02 1.08 -3.15", "Si -0.10 4.41 -3.15", "Si -3.94 -2.25 -3.15", "Si -3.94 2.19 -3.91", "Si 1.82 -1.14 -3.92", "Si 3.75 2.19 -3.92", "Si -0.10 -4.47 -3.92", "Si -0.10 2.19 -3.93", "Si -2.02 -1.14 -3.93"]}, "notes_on_the_results": {"doubts": ["The run reached its limit of steps at 364 fs, and was stopped at 367, while an atom was still fast or loose or might rebound, so more might yet have happened."]}, "run_times": ["r²SCAN relaxation in VASP (90 atoms): 367 s on 32 vCPUs (Intel Xeon).", "single points of a free atom or molecule in VASP, in several spin states (r²SCAN) (1 atoms): 32 s on 16 vCPUs (AMD EPYC).", "a leg of a r²SCAN trajectory in VASP, 4 runs (91 atoms): 311 to 7,309 s each on 32 vCPUs (AMD EPYC, Intel Xeon).", "single points in VASP (r²SCAN, r²SCAN+rVV10, PBEsol, RPBE), 2 runs (90 to 91 atoms): 122 to 222 s each on 32 vCPUs (AMD EPYC, Intel Xeon).", "single points of a free atom or molecule in VASP, in several spin states (r²SCAN, r²SCAN+rVV10, PBEsol, RPBE) (1 atoms): 54 s on 16 vCPUs (AMD EPYC).", "r²SCAN relaxation in VASP, after an impact (90 atoms): 1,210 s on 32 vCPUs (AMD EPYC).", "r²SCAN single point in VASP, with Bader's charges by critic2 (90 atoms): 173 s on 32 vCPUs (AMD EPYC).", "single points in VASP (r²SCAN, HSE06), 2 runs (90 to 91 atoms): 672 to 889 s each on 32 vCPUs (AMD EPYC, Intel Xeon).", "single points of a free atom or molecule in VASP, in several spin states (r²SCAN, HSE06) (1 atoms): 52 s on 16 vCPUs (AMD EPYC)."]}